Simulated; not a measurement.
{"formula": "YPdGe3", "space_group": "Cmmm", "property": "plasma frequency and Fermi velocity", "method": {"name": "r²SCAN", "program": "The DFT code and BoltzTraP2 26.3.1", "known_error": "In our tests on 28 metals, its plasma frequencies missed the measured ones by 13% in the median and were mostly too high, most of all in the magnets Fe and FeSn, at 1.7 and 2.6 times the measured."}, "notes": ["BoltzTraP2 interpolated the bands from 1296 irreducible k-points. The sums over the Fermi surface are at 300 K, without spin–orbit coupling. The plasma frequency is Drude's, unscreened. All electrons are taken to have one mean free path λ, which isn't calculated. Correlations that make electrons heavier are left out."], "values": {"plasma_frequency_eV": 4.28, "rms_fermi_velocity_1e5_m_per_s": 7.45, "resistivity_times_mean_free_path_1e-16_ohm_m2": 21.4, "lowest_plasma_frequency_eV": 2.39, "highest_plasma_frequency_eV": 5.06, "resistivity_times_mean_free_path_along_best_axis_1e-16_ohm_m2": 15.2, "resistivity_times_mean_free_path_along_worst_axis_1e-16_ohm_m2": 63.6}, "structure": {"cell": {"a": 4.216, "b": 22.321, "c": 4.161}, "sites": [["Y", "4i", 0, 0.1694, 0], ["Pd", "4j", 0, 0.3865, 0.5], ["Ge", "4i", 0, 0.4452, 0], ["Ge", "4j", 0, 0.0552, 0.5], ["Ge", "4j", 0, 0.2789, 0.5]], "relaxed_in": "r²SCAN", "starting_structure": "a guess, made by putting other elements into another crystal's structure, and relaxing or resizing it with learned potentials"}, "ground_state": {"method": "r²SCAN", "program": "dft", "energy_above_hull_meV_per_atom": 59, "magnetic_order": "none"}, "notes_on_the_results": {"notes": ["The plasma frequency is 5.06 eV along a, 4.86 along c and 2.39 along b, with a root mean square of 4.28. On their own k-mesh, these sums have 0.25 states per eV and atom at the Fermi level.", "The resistivity times λ is 15.2 × 10⁻¹⁶ Ω m² along a, 17.1 along c and 63.6 along b, with a harmonic mean of 21.4."]}, "run_times": {"this_property": ["r²SCAN single point with band energies, 7 runs (10 atoms, 240 k-points): from 12 s (bands at 85 k-points) to 36 s (bands at 1,296 k-points) on 16 vCPUs (AMD EPYC), summing to 2.3 min.", "BoltzTraP2, band interpolation and Boltzmann transport, 4 runs (10 atoms, 6 bands): from 5 s (85 irreducible k-points) to 11 s (1,296 irreducible k-points) on 4 vCPUs (Intel Xeon), summing to 28 s.", "Together these used 39 vCPU-minutes."]}}